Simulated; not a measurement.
{"property": "energy of slip along a plane", "host": "AuAl2", "host_structure": "fluorite-type", "slip": "slip by [1 0 0] on (0 0 1)", "series": ["The slip by [1 0 0] on (0 0 1) in fluorite-type crystals", "Slip in fluorite-type AuAl2"], "definition": "It's the generalised stacking-fault energy: the excess over the perfect crystal, for each unit of area, as the crystal above a plane slips on that below. Its highest value is the unstable fault energy, and isn't a dislocation's Peierls barrier. On the straight path the atoms and the cell relax only along the normal. Its second half mirrors its first. No atom relaxes along the vector, and the plane keeps its smallest cell, so a lower route may exist. Where the plane has unlike gaps between its layers of atoms, the curve is for one of them, which the structure shows.", "method": "r²SCAN, with plane waves and PAW, in a leaning periodic cell of 21 atoms with no vacuum, and one slip plane in its 21 Å. The learned potential PET-MAD mapped 187 shifts, up to 2.1 Å to either side of the straight path. It found no route over 4% lower, and r²SCAN's top fell by under 2% when it was shaken and freed sideways. The plane waves faded out smoothly about a cutoff of 420 eV, with Gaussian smearing of 0.2 eV, and energies are taken to zero width. It was relaxed on 8×8×2 k-points, and its energy is on 13×13×2. The DFT code's search for lower electronic states ran on each final structure, and included magnetic ones. PBEsol, RPBE and LDA repeated the highest points as single points on r²SCAN's structures, at 330, 330 and 330 eV. The structures were scaled by 0.999 for PBEsol, 1.014 for RPBE and 0.991 for LDA, which brings the pure host to that functional's own volume. There is no spin–orbit coupling, and no vibration or temperature. Neighbours are listed out to 3.18 Å, or to 1.22 times the nearest one's distance if that is more.", "known_errors": "The energy of slip hasn't been checked against measurements. Cells half as long again moved six curves' tops by 0.3% on average. A search on a wider grid, with about four times the points, found no lower unbroken path for any of 20 curves drawn at random.", "geometry_r2SCAN": {"vector_in_the_printed_cells_ang": [4.251, 4.251, 0.0], "its_length_ang": 6.012, "gap_between_the_atomic_planes_ang": 1.503}, "straight_path": {"highest_energy_mJ_per_m2": {"r2SCAN": 1444, "PBEsol": 1356, "RPBE": 1182, "LDA": 1409}, "its_share_of_the_vector": 0.29, "steepest_slope_r2SCAN_GPa": 13.25, "curve_r2SCAN": {"share_of_the_vector": [0.062, 0.125, 0.188, 0.25, 0.29, 0.312, 0.375, 0.438, 0.5], "energy_mJ_per_m2": [785, 1182, 1405, 1444, 1435, 1242, 918, 726], "restoring_stress_GPa": [12.33, 12.15, 8.64, 3.18, 0.32, -1.54, -7.5, -8.45, 0.0], "expansion_along_the_normal_ang": [0.06, 0.22, 0.36, 0.45, 0.44, 0.4, 0.24, 0.11, 0.06], "shortest_distance_across_the_plane_ang": ["Au–Al 2.48", "Au–Al 2.47", "Au–Al 2.50", "Au–Al 2.53", "Au–Al 2.54", "Au–Al 2.53", "Au–Al 2.50", "Au–Al 2.51", "Au–Al 2.64"]}, "at_the_highest_point_r2SCAN": {"on_the_coarser_mesh_mJ_per_m2": 1433, "nearest_inequivalent_atoms": [{"element": "Au", "height_ang": -3.93, "neighbours_ang": "4 Al at 2.596, 4 Al at 2.606", "bader_charge_e": -3.79}, {"element": "Al", "height_ang": -2.44, "neighbours_ang": "2 Au at 2.560, 2 Au at 2.596, 1 Al at 2.999, 4 Al at 3.006", "bader_charge_e": 1.91}, {"element": "Au", "height_ang": -1.01, "neighbours_ang": "2 Al at 2.536, 4 Al at 2.560", "bader_charge_e": -2.93}, {"element": "Al", "height_ang": 1.01, "neighbours_ang": "1 Au at 2.536, 2 Au at 2.596, 1 Al at 2.996, 4 Al at 3.006", "bader_charge_e": 1.47}, {"element": "Au", "height_ang": 2.5, "neighbours_ang": "4 Al at 2.596, 4 Al at 2.605", "bader_charge_e": -3.84}, {"element": "Al", "height_ang": 4.01, "neighbours_ang": "2 Au at 2.596, 2 Au at 2.605, 1 Al at 2.996, 5 Al at 3.006", "bader_charge_e": 1.92}], "cell_ang": [[4.251, 0.0, 0.0], [0.0, 4.251, 0.0], [-0.893, -0.893, 21.478]], "atoms_ang": ["Al 0.000 2.126 0.687", "Al 2.126 0.000 0.687", "Au 2.126 2.126 2.190", "Al 2.126 0.000 3.690", "Al 0.000 2.126 3.690", "Au 0.000 0.000 5.198", "Al 0.000 2.126 6.689", "Al 2.126 0.000 6.689", "Au 2.126 2.126 8.116", "Al 3.359 1.233 10.144", "Al 1.233 3.359 10.144", "Au 1.233 1.233 11.635", "Al 1.233 3.359 13.140", "Al 3.359 1.233 13.140", "Au 3.359 3.359 14.630", "Al 3.359 1.233 16.148", "Al 1.233 3.359 16.148", "Au 1.233 1.233 17.645", "Al 1.233 3.359 19.149", "Al 3.359 1.233 19.149", "Au 3.359 3.359 20.659"]}}, "perfect_crystal_r2SCAN": {"space_group": "Fm-3m (225)", "unstrained_cell_to_which_the_indices_refer": {"a_ang": 6.012, "b_ang": 6.012, "c_ang": 6.012, "alpha": 90.0, "beta": 90.0, "gamma": 90.0}, "bulk_modulus_at_fixed_shape_and_sites_GPa": 118, "atoms": [{"element": "Al", "neighbours_ang": "4 Au at 2.603, 6 Al at 3.006", "bader_charge_e": 1.9}, {"element": "Au", "neighbours_ang": "8 Al at 2.603", "bader_charge_e": -3.81}]}, "run_times": ["r²SCAN relaxation of the perfect crystal, in the DFT code (3 atoms): 17 s on 8 vCPUs (AMD EPYC).", "a search of paths of slip on the learned potential PET-MAD (12 atoms): 42 s on 16 vCPUs (AMD EPYC).", "r²SCAN single points of the perfect crystal, in the DFT code (21 atoms): 89 s on 8 vCPUs (AMD EPYC).", "r²SCAN relaxations and single points along a slip, in the DFT code, 3 runs (21 atoms): 91 to 562 s each on 16 vCPUs (AMD EPYC).", "PBEsol search for the perfect crystal's volume, in the DFT code (3 atoms): 4 s on 8 vCPUs (AMD EPYC).", "PBEsol single points on r²SCAN's structures, in the DFT code (21 atoms): 36 s on 16 vCPUs (AMD EPYC).", "RPBE search for the perfect crystal's volume, in the DFT code (3 atoms): 8 s on 8 vCPUs (AMD EPYC).", "RPBE single points on r²SCAN's structures, in the DFT code (21 atoms): 37 s on 16 vCPUs (AMD EPYC).", "LDA search for the perfect crystal's volume, in the DFT code (3 atoms): 8 s on 8 vCPUs (AMD EPYC).", "LDA single points on r²SCAN's structures, in the DFT code (21 atoms): 31 s on 16 vCPUs (AMD EPYC)."]}